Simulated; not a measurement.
{"formula": "MnSeAt", "space_group": "Pmmn", "property": "band gap", "method": {"name": "HSE06, without phonons or spin–orbit coupling", "program": "dft", "known_error": "In our tests HSE06 and r²SCAN disagreed on which magnets are half-metals, as on Co₂MnSi and Co₂FeSi, and we have no test of one spin's gap against measurement."}, "notes": ["HSE06 exaggerates a metal's splitting of the spins, and can make a half-metal of one that really has no such gap, or no moments.", "The calculation keeps the crystal's symmetry, so it could miss a gap that needs orbitals or charges to order, or atoms to pair.", "The remaining notes are on the crystal's structure and ground state.", "Nearly all the compounds of At from which the hull is built are copies of like elements' compounds, so a missing competing phase is likelier than usual.", "Spin–orbit coupling, left out unless a result names it, is strong in At. In our r²SCAN tests it raised four astatides' formation energies by 0.2 eV per At atom, lowered KAtF₄'s by as much, and narrowed the astatides' gaps by up to 0.9 eV.", "r²SCAN+rVV10 can give a metal moments that are too large, or that the real one lacks, and can choose the wrong order.", "r²SCAN's large moments on Mn made several metals' volumes over 5% too large in our tests."], "values": {"band_gap_eV": 0.0, "gap_of_one_spin_eV": 2.54}, "structure": {"origin_choice": 2, "cell": {"a": 3.857, "b": 5.151, "c": 8.79}, "sites": [["Mn", "2a", 0.25, 0.25, 0.114], ["Se", "2b", 0.25, 0.75, 0.0782], ["At", "2b", 0.25, 0.75, 0.6469]], "relaxed_in": "r²SCAN+rVV10", "starting_structure": "a guess, made by putting other elements into a structure that a learned potential had relaxed, and scaling its cell"}, "ground_state": {"method": "r²SCAN+rVV10", "program": "dft", "energy_above_hull_meV_per_atom": 46, "band_gap_eV": 0.0, "band_gap_with_spin_orbit_eV": 0.0, "magnetic_order": "ferromagnetic"}, "notes_on_the_results": {"notes": ["It is a half-metal in HSE06: the minority spin has a gap of 2.54 eV, with the Fermi level about 0.5 eV above the gap's lower edge.", "In r²SCAN+rVV10 it is a half-metal too."]}, "run_times": {"this_property": ["HSE06 single point with band energies, 2 runs (6 atoms, 108 k-points, bands at 9 k-points, spin-polarised): 46 s to 2.3 min each on 16 vCPUs.", "PBEsol+U single point, 2 runs (6 atoms, 18 k-points, spin-polarised): 8 s each on 4 vCPUs (Intel Xeon).", "PBEsol+U search for the lowest filling of the orbitals (6 atoms, 18 k-points, spin-polarised, light settings): 7 s on 4 vCPUs (Intel Xeon).", "Together these used 51 vCPU-minutes."]}}